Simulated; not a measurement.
{"material": "amorphous Sb₁₈Si₁₇Se₃₃.₁S₃₁.₉", "family": "chalcogenide glasses", "design": {"Ge": 0, "As": 0, "Sb": 18, "Si": 17, "Ga": 0, "chalcogens": {"Se": 51, "S": 49}}, "nominal_atomic_percent": {"Sb": 18, "Si": 17, "Se": 33.15, "S": 31.85}, "method": "One small cell of this glass. Two learned potentials were used, both NEPs fitted to r²SCAN-D3. The second is the first, fitted further with 1,739 structures of Sb with S, Se or Te. The second quenched this cell from the melt, at the density of its own larger glasses. The first's quench, which is also among the runs, only gave the glass's own record its density. r²SCAN-D3 in the DFT code relaxed the atoms without spin, with the volume held, and HSE06 was run on the result. A gap lies between a cell's highest filled and lowest empty levels at Γ. The gap without tail states leaves about four orbitals per hundred atoms out of each band. The formation energy is from the elements' crystals, with no correction. The quench is many orders of magnitude faster than any real melt's, and the glass has no hydrogen or pores, so a deposited film may be denser or lighter. This composition may crystallise or unmix when it is really melted. The potentials' structures are approximate, which can leave the gaps a little too narrow, and the second's haven't been compared with measurements. No glass with Sb and without Ge was compared with measurements.", "check_against_measurements": "None of these values has been checked against measurements.", "atoms_in_the_cell": {"S": 25, "Sb": 14, "Se": 26, "Si": 13}, "shows_crystalline_order": false, "formation_energy_ev_per_atom": -0.373, "r2scan_gap_ev": null, "r2scan_gap_without_tail_states_ev": 2.11, "hse06_gap_ev": null, "hse06_gap_without_tail_states_ev": 2.677, "relaxation": {"converged": true, "largest_force_left_ev_per_angstrom": 0.033}, "structure_from_the_learned_potential": {"cubic_cell_side_angstrom": 13.427, "positions_angstrom": {"S": [[4.046, 3.568, 12.38], [3.844, 11.49, 9.504], [0.108, 11.289, 2.208], [7.227, 12.339, 2.037], [9.271, 7.821, 10.816], [10.866, 9.849, 0.47], [1.911, 4.638, 1.163], [11.405, 6.688, 2.343], [1.153, 1.956, 12.237], [2.19, 11.464, 6.042], [12.157, 8.291, 3.333], [12.256, 3.338, 9.983], [10.388, 4.262, 4.752], [10.222, 8.718, 7.534], [6.547, 7.021, 8.724], [1.9, 1.486, 4.654], [1.85, 8.913, 10.401], [12.173, 13.418, 10.897], [0.049, 8.739, 6.257], [5.217, 10.009, 3.15], [12.584, 7.448, 9.434], [1.592, 11.748, 12.316], [7.283, 9.29, 0.324], [5.034, 3.305, 2.299], [8.875, 12.823, 11.801]], "Sb": [[13.308, 2.468, 5.67], [7.555, 1.268, 12.665], [3.209, 4.588, 5.42], [4.574, 6.314, 9.951], [2.348, 10.823, 1.145], [5.92, 11.627, 10.82], [10.985, 13.106, 13.035], [6.693, 11.627, 6.469], [2.565, 0.357, 6.758], [13.382, 9.783, 11.632], [13.207, 11.17, 5.938], [9.371, 7.98, 1.207], [1.29, 3.359, 9.397], [9.651, 12.996, 8.034]], "Se": [[7.383, 4.803, 11.551], [7.056, 13.359, 8.392], [11.572, 0.864, 4.328], [7.904, 1.976, 4.344], [12.734, 11.103, 8.552], [9.706, 5.301, 8.649], [8.471, 4.395, 1.529], [3.16, 7.428, 8.037], [6.952, 5.664, 4.333], [8.811, 9.237, 3.394], [4.322, 6.848, 6.114], [0.143, 0.853, 7.701], [10.0, 2.101, 7.489], [11.038, 2.281, 13.251], [4.646, 9.93, 12.537], [4.882, 3.216, 6.888], [3.532, 13.044, 1.906], [1.293, 5.481, 11.049], [1.135, 4.787, 7.099], [5.239, 0.443, 11.867], [0.609, 8.277, 0.283], [4.499, 3.767, 9.136], [5.369, 13.325, 4.955], [8.0, 2.743, 10.54], [9.127, 12.049, 5.677], [5.228, 6.418, 0.967]], "Si": [[9.976, 2.192, 5.23], [2.987, 10.506, 11.147], [1.948, 3.944, 12.561], [7.159, 10.198, 2.199], [4.027, 4.488, 0.878], [12.512, 1.984, 11.559], [10.486, 7.366, 9.137], [5.308, 12.143, 2.981], [8.102, 6.231, 9.956], [6.379, 4.964, 2.264], [8.529, 4.112, 3.788], [12.623, 9.473, 1.626], [12.277, 8.968, 7.967]]}}, "structure_relaxed_by_dft": {"cubic_cell_side_angstrom": 13.427, "positions_angstrom": {"S": [[3.929, 3.768, 13.175], [4.025, 12.048, 9.015], [0.744, 10.92, 1.936], [7.703, 11.928, 2.077], [8.991, 8.517, 10.462], [11.215, 9.776, 0.42], [1.578, 4.569, 1.829], [11.812, 6.414, 1.726], [1.244, 1.624, 13.21], [2.514, 11.166, 6.048], [12.959, 7.783, 2.763], [12.604, 1.75, 10.293], [10.587, 4.136, 4.704], [10.052, 8.529, 7.07], [6.381, 7.133, 8.575], [2.042, 0.728, 3.77], [1.708, 9.604, 9.543], [11.908, 13.109, 12.943], [13.412, 8.822, 5.972], [5.457, 9.74, 2.858], [12.33, 7.923, 9.289], [1.898, 11.81, 12.022], [7.537, 9.206, 13.323], [4.77, 3.363, 3.17], [8.562, 0.581, 12.031]], "Sb": [[0.268, 2.08, 4.74], [6.678, 1.869, 12.939], [2.566, 3.971, 6.342], [4.292, 6.826, 9.799], [2.897, 10.512, 0.626], [6.089, 12.232, 10.388], [10.049, 0.836, 0.617], [6.716, 11.594, 6.247], [2.924, 0.162, 6.029], [0.028, 10.077, 11.287], [0.132, 11.332, 5.641], [9.797, 7.716, 0.767], [1.394, 2.906, 9.93], [9.568, 12.954, 7.931]], "Se": [[7.029, 5.837, 12.004], [6.906, 0.196, 7.856], [11.624, 0.674, 3.886], [8.132, 1.809, 4.316], [12.305, 11.377, 7.996], [9.503, 5.473, 9.074], [8.069, 4.609, 1.89], [2.888, 7.567, 7.717], [7.056, 5.38, 5.134], [8.884, 8.531, 3.074], [3.467, 6.341, 5.818], [0.516, 0.796, 6.982], [10.509, 1.867, 7.342], [11.265, 3.058, 0.052], [4.857, 9.948, 11.63], [4.51, 3.096, 7.823], [4.11, 12.762, 1.243], [0.781, 4.837, 11.652], [0.729, 4.557, 8.04], [4.941, 0.911, 11.267], [0.893, 8.268, 12.899], [4.293, 4.195, 9.876], [5.463, 13.098, 4.507], [7.879, 3.648, 11.491], [9.204, 11.932, 5.582], [4.774, 6.519, 2.028]], "Si": [[10.243, 2.023, 5.082], [3.15, 10.82, 10.494], [1.77, 3.679, 13.293], [7.432, 9.77, 1.853], [3.705, 4.525, 1.73], [12.649, 1.611, 12.398], [10.225, 7.615, 8.987], [5.651, 11.837, 2.617], [7.842, 6.725, 10.062], [6.142, 5.041, 3.083], [8.569, 4.039, 4.052], [13.106, 9.217, 1.221], [12.047, 9.153, 7.508]]}}, "notes_on_the_results": {"why_null": "Values of r2scan_gap_ev and hse06_gap_ev that aren't known to be sound are left out."}, "run_times": ["the first learned potential's quench at 0.5 K/ps in LAMMPS, 4 melts to a run, 4 runs (399 to 401 atoms): 5,213 to 8,004 s each on 4 vCPUs (AMD EPYC).", "the second learned potential's quench at 0.5 K/ps in LAMMPS, 16 melts to a run: 7,479 s on 16 vCPUs (AMD EPYC).", "the second learned potential's quench of small cells in LAMMPS, 6 cells to a run: 116 s on 8 vCPUs (AMD EPYC).", "r²SCAN-D3 relaxation of the atoms in the DFT code, 6 cells to a run: 1,252 s on 16 vCPUs (Intel Xeon).", "HSE06 single point, 6 cells to a run: 155 s on 16 vCPUs (Intel Xeon).", "r²SCAN-D3 single point, 6 cells to a run: 57 s on 16 vCPUs (Intel Xeon)."]}